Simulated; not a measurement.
{"property": "migration barrier, by several methods", "host": "GaAs", "host_structure": "zinc-blende", "defect": "interstitial Sb", "charge": 1, "unpaired_electrons": 0, "definition": "The highest point of the lowest path that was found on which the guest can travel without end in at least one direction, counted from the defect's lowest form (a form is a relaxed local minimum), at a fixed charge and spin. As for diffusion in equilibrium, the path needn't pass through that form, though a guest that starts there has to get out of it first. The guest may take a host atom's site while that atom stays beside it (within 3.3 Å for the lowest form, unless the path has a lower one, and about 4.7 Å on the way, or 0.3 Å more in the larger cell). It leaves out the energy to form the defect, and any trapping at others. That path is r²SCAN's, for travel in all three dimensions. A rough first look in r²SCAN tried the charges +3, +1, 0 and −1. This one was taken as the lowest of those over part of the gap. It needn't be the stable one at a given Fermi level.", "in_every_method": "The structures are r²SCAN's, in fixed supercells on the host's r²SCAN lattice, and the other methods' values are at those. A method shares the doubts of those that it builds on. There is no zero-point, thermal or spin–orbit term, and the two functionals have no added dispersion term. The values are for supercells with no spin polarisation, and a state with opposite moments on two parts of the defect can be lower. A charged cell has a uniform background, and no correction, which would nearly cancel in a barrier.", "check_against_measurements": "The measured barriers were of guests and vacancies, mostly in silicon, all under 2.1 eV, and none of a halogen. RPA+ and CCSD(T) came no nearer than r²SCAN. The search can miss a lower form or path, which no later method would mend, and a measured barrier can include trapping or be along a harder direction.", "methods": [{"method": "r²SCAN", "program": "dft", "how": "Plane-wave PAW DFT, on the host's r²SCAN lattice, with the supercell fixed and all atoms free. Forms were relaxed from many starts and joined by climbing-image elastic bands, in r²SCAN at 420 eV, in 64 sites with 2×2×2 k-points. The search then went on from its low forms and hops in 216 sites with one mean-value k-point. In all it took 160 relaxations and 115 bands in r²SCAN. r²SCAN's barrier is from single points on the deciding structures, at 520 eV with 2×2×2 k-points. Those runs were made earlier, and aren't among the times below.", "known_error": "It missed 20 measured barriers in covalent semiconductors by 0.11 eV on average (at worst 0.75 too low).", "barrier_eV": 0.89}, {"method": "HSE06", "program": "dft", "how": "r²SCAN's value, plus the change from r²SCAN to HSE06 in self-consistent single points, in 64 sites at 520 eV with 2×2×2 k-points.", "known_error": "It missed 20 measured barriers in covalent semiconductors by 0.14 eV on average (at worst 0.76 too low).", "barrier_eV": 0.91}, {"method": "RPA+ on r²SCAN's orbitals", "program": "dft", "how": "r²SCAN's value, plus the change from r²SCAN to exact exchange with random-phase correlation and a local short-range correction, evaluated once on r²SCAN's orbitals. That is for the whole cell of 64 sites at 500 eV, without the cores' correlation, at the one k-point (½, ½, 0).", "known_error": "It missed 19 measured barriers in covalent semiconductors by 0.11 eV on average (at worst 0.78 too low). Another k-point moved its change by up to 0.24 eV in a test with a small gap, and by 0.03 or less in four others.", "barrier_eV": 0.88, "each_run_with_its_scf": ["61.9 minutes on 32 vCPUs, with 26 GiB", "33.3 minutes on 32 vCPUs, with 26 GiB"]}, {"method": "RPA+ on HSE06's orbitals", "program": "dft", "how": "HSE06's value, plus the change from HSE06 to exact exchange with random-phase correlation and a local short-range correction, evaluated once on HSE06's orbitals. That is for the whole cell of 64 sites at 500 eV, without the cores' correlation, at the one k-point (½, ½, 0).", "known_error": "It missed 20 measured barriers in covalent semiconductors by 0.11 eV on average (at worst 0.77 too low). Other k-points moved its change by up to 0.05 eV in five hops in Si and Ge.", "barrier_eV": 0.9, "each_run_with_its_scf": ["41.0 minutes on 32 vCPUs, with 33 GiB", "42.4 minutes on 32 vCPUs, with 33 GiB"]}, {"method": "CCSD(T) embedded in RPA+", "program": "dft", "how": "The value in RPA+ on HSE06's orbitals, plus the change when coupled cluster with singles, doubles and perturbative triples replaces it for a region around the defect, in the same cell and at the same k-point. It keeps about 8 to 11 virtual natural orbitals for each occupied one, with an MP2 correction for more. The rest of the crystal stays in RPA+.", "known_error": "It missed 20 measured barriers in covalent semiconductors by 0.11 eV on average (at worst 0.73 too low). A larger region or more virtual orbitals moved it by up to 0.03 eV in five simple closed-shell hops.", "why_null": "It wasn't run, since a region of whole shells, with all the nearest neighbours of the atoms that change, would have over about 48 occupied orbitals, the limit that was set for these machines' memory.", "barrier_eV": null}], "structures": {"about": "r²SCAN's places in the smaller cell, in Å, of the atoms near the change, at the minimum and then at the saddle, where like atoms are paired by nearness. The saddle needn't lie beside the minimum, so the arrows needn't show a single hop, and an atom's periodic image may be nearer to the guest than the place that is shown.", "unit_cell_ang": [[5.667, 0.0, 0.0], [0.0, 5.667, 0.0], [0.0, 0.0, 5.667]], "supercell_ang": [[0.0, -11.334, 0.0], [-11.334, 0.0, 0.0], [0.0, 0.0, -11.334]], "atoms": ["Sb 0.00 0.00 0.00 → 1.26 0.27 0.09", "Ga -1.55 2.52 -1.35 → -1.67 1.65 -1.50", "As -2.39 0.43 -0.94 → -0.96 -0.52 -0.70", "As 0.02 3.17 -2.95 → -0.08 2.97 -2.83", "As -3.04 3.45 0.23 → -2.94 3.03 0.01", "As -3.11 -0.23 -3.11 → -3.01 0.17 -2.95", "Ga -1.55 -1.43 1.53 → -1.67 -1.32 1.47", "Ga 1.36 1.74 1.44 → 1.54 2.03 1.84", "Ga 1.46 -1.39 -1.60 → 1.63 -1.59 -1.76", "Ga -4.52 -1.47 -1.47 → -4.34 -1.28 -1.46", "As -2.97 -2.74 0.00 → -3.01 -2.77 -0.01", "Ga -4.29 1.58 1.34 → -4.35 1.58 1.40", "As 2.72 0.19 2.79 → 2.83 0.18 2.90", "As 2.78 3.03 -0.04 → 2.84 3.09 0.00", "As -0.07 -2.75 -2.89 → -0.10 -2.77 -2.95"]}, "run_times": ["r²SCAN single point, in the DFT code, 2 runs (65 atoms): 28 to 40 s each on 16 vCPUs (AMD EPYC, Intel Xeon).", "HSE06 single point, in the DFT code, 2 runs (65 atoms): 165 to 264 s each on 16 vCPUs (AMD EPYC, Intel Xeon).", "RPA+ single point on r²SCAN's orbitals, in the DFT code, 2 runs (65 atoms): 2,000 to 3,713 s each on 32 vCPUs (AMD EPYC).", "RPA+ single point on HSE06's orbitals, in the DFT code, 2 runs (65 atoms): 2,460 to 2,546 s each on 32 vCPUs (AMD EPYC)."]}